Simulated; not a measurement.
{"formula": "SrGa3Al9O19", "space_group": "P6_3/mmc", "property": "infrared spectrum", "method": {"name": "r²SCAN, from the harmonic vibrations at Γ and the Born charges", "program": "dft", "known_error": "In our tests of r²SCAN on 200 measured infrared and Raman lines of 41 crystals, half of the frequencies were within 1.6% and nine in ten within 7%, soft ones worst, but no intensity was compared with a measurement."}, "notes": ["By symmetry, the optical modes are 11A1g + 14E1g + 17E2g, seen in Raman spectra alone; 13A2u + 17E1u, seen in infrared spectra alone; and 3A1u + 4A2g + 13B1g + 4B1u + 3B2g + 12B2u + 15E2u, seen in neither.", "Only a few kinds of bond are examined in naming a mode's motion, so it may also stretch others.", "The lines are at their harmonic, transverse frequencies. Stability away from Γ wasn't calculated. Intensities are areas, averaged over directions and for a mole of the formula as it's written. A relative one has the largest as 100, and is null where symmetry forbids the line. Brackets give the direction of the field that is absorbed. Only the main shares of the kinetic energy are given.", "The remaining notes are on the crystal's structure and ground state.", "The gap in r²SCAN is typically 20 to 30% too narrow, by our tests."], "caution": "Some of these results are doubtful; see the notes after them.", "values": {"infrared_active_lines": 30, "strongest_line_cm-1": 594, "its_intensity_km_per_mol": 3934, "total_intensity_km_per_mol": 24301, "highest_polar_longitudinal_frequency_cm-1": 867, "lines": [{"frequency_cm-1": 18, "symmetry": "A2u (∥ c)", "relative_intensity": 7, "raman_active": false, "kinetic_energy": "Ga 84%"}, {"frequency_cm-1": 52, "symmetry": "B1g", "relative_intensity": null, "raman_active": false, "kinetic_energy": "Ga 80%, Sr 17%"}, {"frequency_cm-1": 66, "symmetry": "E2u", "relative_intensity": null, "raman_active": false, "kinetic_energy": "O 40%, Al 32%, Ga 28%"}, {"frequency_cm-1": 73, "symmetry": "E2g", "relative_intensity": null, "raman_active": true, "kinetic_energy": "Sr 38%, O 23%, Al 21%"}, {"frequency_cm-1": 110, "symmetry": "E1u (⊥ c)", "relative_intensity": 5, "raman_active": false, "kinetic_energy": "Sr 75%"}, {"frequency_cm-1": 122, "symmetry": "B2u", "relative_intensity": null, "raman_active": false, "kinetic_energy": "Ga 38%, O 35%, Al 26%"}, {"frequency_cm-1": 127, "symmetry": "B1g", "relative_intensity": null, "raman_active": false, "kinetic_energy": "Sr 68%"}, {"frequency_cm-1": 129, "symmetry": "E2g", "relative_intensity": null, "raman_active": true, "kinetic_energy": "Sr 56%, O 20%, Al 17%"}, {"frequency_cm-1": 130, "symmetry": "E1g", "relative_intensity": null, "raman_active": true, "kinetic_energy": "O 45%, Al 45%"}, {"frequency_cm-1": 142, "symmetry": "A2u (∥ c)", "relative_intensity": 10, "raman_active": false, "kinetic_energy": "Sr 78%"}, {"frequency_cm-1": 164, "symmetry": "A2g", "relative_intensity": null, "raman_active": false, "kinetic_energy": "O 89%"}, {"frequency_cm-1": 165, "symmetry": "B1u", "relative_intensity": null, "raman_active": false, "kinetic_energy": "O 90%"}, {"frequency_cm-1": 169, "symmetry": "E1u (⊥ c)", "relative_intensity": 2, "raman_active": false, "kinetic_energy": "Ga 44%, O 29%"}, {"frequency_cm-1": 194, "symmetry": "E2g", "relative_intensity": null, "raman_active": true, "kinetic_energy": "Ga 44%, O 42%"}, {"frequency_cm-1": 198, "symmetry": "E2u", "relative_intensity": null, "raman_active": false, "kinetic_energy": "Ga 38%, O 34%, Al 29%"}, {"frequency_cm-1": 199, "symmetry": "A1g", "relative_intensity": null, "raman_active": true, "kinetic_energy": "Ga 87%"}, {"frequency_cm-1": 204, "symmetry": "B1g", "relative_intensity": null, "raman_active": false, "kinetic_energy": "Ga 86%"}, {"frequency_cm-1": 215, "symmetry": "E1u (⊥ c)", "relative_intensity": 1, "raman_active": false, "kinetic_energy": "O 45%, Ga 35%, Al 21%"}, {"frequency_cm-1": 218, "symmetry": "B1g", "relative_intensity": null, "raman_active": false, "kinetic_energy": "Al 48%, O 30%"}, {"frequency_cm-1": 232, "symmetry": "E1g", "relative_intensity": null, "raman_active": true, "kinetic_energy": "Ga 70%, O 23%"}, {"frequency_cm-1": 232, "symmetry": "A2u (∥ c)", "relative_intensity": 8, "raman_active": false, "kinetic_energy": "Ga 68%, O 21%"}, {"frequency_cm-1": 235, "symmetry": "E2g", "relative_intensity": null, "raman_active": true, "kinetic_energy": "Ga 64%, O 27%"}, {"frequency_cm-1": 241, "symmetry": "B2g", "relative_intensity": null, "raman_active": false, "kinetic_energy": "Al 71%, O 29%"}, {"frequency_cm-1": 245, "symmetry": "A1u", "relative_intensity": null, "raman_active": false, "kinetic_energy": "Al 75%, O 25%"}, {"frequency_cm-1": 254, "symmetry": "A2g", "relative_intensity": null, "raman_active": false, "kinetic_energy": "Al 60%, O 40%"}, {"frequency_cm-1": 257, "symmetry": "B1u", "relative_intensity": null, "raman_active": false, "kinetic_energy": "Al 65%, O 35%"}, {"frequency_cm-1": 261, "symmetry": "B2u", "relative_intensity": null, "raman_active": false, "kinetic_energy": "Ga 48%, Al 30%, O 22%"}, {"frequency_cm-1": 278, "symmetry": "E2u", "relative_intensity": null, "raman_active": false, "kinetic_energy": "Al 69%, O 31%"}, {"frequency_cm-1": 283, "symmetry": "A1g", "relative_intensity": null, "raman_active": true, "kinetic_energy": "O 49%, Al 48%"}, {"frequency_cm-1": 289, "symmetry": "E1g", "relative_intensity": null, "raman_active": true, "kinetic_energy": "O 48%, Al 48%"}, {"frequency_cm-1": 290, "symmetry": "E1u (⊥ c)", "relative_intensity": 4, "raman_active": false, "kinetic_energy": "Al 67%, O 29%"}, {"frequency_cm-1": 292, "symmetry": "E2g", "relative_intensity": null, "raman_active": true, "kinetic_energy": "O 62%, Al 28%"}, {"frequency_cm-1": 306, "symmetry": "E2u", "relative_intensity": null, "raman_active": false, "kinetic_energy": "Al 52%, O 37%"}, {"frequency_cm-1": 309, "symmetry": "E2g", "relative_intensity": null, "raman_active": true, "kinetic_energy": "Al 48%, O 39%"}, {"frequency_cm-1": 312, "symmetry": "E1u (⊥ c)", "relative_intensity": 7, "raman_active": false, "kinetic_energy": "O 64%, Al 20%, Ga 15%"}, {"frequency_cm-1": 319, "symmetry": "A2g", "relative_intensity": null, "raman_active": false, "kinetic_energy": "O 94%"}, {"frequency_cm-1": 319, "symmetry": "B2g", "relative_intensity": null, "raman_active": false, "kinetic_energy": "O 94%"}, {"frequency_cm-1": 325, "symmetry": "E1g", "relative_intensity": null, "raman_active": true, "kinetic_energy": "Al 81%, O 19%"}, {"frequency_cm-1": 325, "symmetry": "A2u (∥ c)", "relative_intensity": 5, "raman_active": false, "kinetic_energy": "Al 63%, O 36%"}, {"frequency_cm-1": 328, "symmetry": "E1u (⊥ c)", "relative_intensity": 9, "raman_active": false, "kinetic_energy": "O 47%, Al 26%, Ga 26%"}, {"frequency_cm-1": 343, "symmetry": "E1g", "relative_intensity": null, "raman_active": true, "kinetic_energy": "O 65%, Al 35%"}, {"frequency_cm-1": 344, "symmetry": "E2u", "relative_intensity": null, "raman_active": false, "kinetic_energy": "O 72%, Al 23%", "motion": "stretches Al–O"}, {"frequency_cm-1": 346, "symmetry": "E2g", "relative_intensity": null, "raman_active": true, "kinetic_energy": "O 82%, Al 17%", "motion": "stretches Al–O"}, {"frequency_cm-1": 349, "symmetry": "E1g", "relative_intensity": null, "raman_active": true, "kinetic_energy": "O 78%, Al 22%", "motion": "stretches Al–O"}, {"frequency_cm-1": 350, "symmetry": "E1u (⊥ c)", "relative_intensity": 56, "raman_active": false, "kinetic_energy": "O 63%, Al 32%", "motion": "stretches Al–O"}, {"frequency_cm-1": 359, "symmetry": "E2g", "relative_intensity": null, "raman_active": true, "kinetic_energy": "Al 48%, O 38%"}, {"frequency_cm-1": 365, "symmetry": "E2u", "relative_intensity": null, "raman_active": false, "kinetic_energy": "O 50%, Al 50%"}, {"frequency_cm-1": 375, "symmetry": "A1u", "relative_intensity": null, "raman_active": false, "kinetic_energy": "O 98%"}, {"frequency_cm-1": 375, "symmetry": "B1u", "relative_intensity": null, "raman_active": false, "kinetic_energy": "O 99%"}, {"frequency_cm-1": 380, "symmetry": "B1g", "relative_intensity": null, "raman_active": false, "kinetic_energy": "Al 53%, O 46%"}, {"frequency_cm-1": 393, "symmetry": "E2g", "relative_intensity": null, "raman_active": true, "kinetic_energy": "O 66%, Al 32%"}, {"frequency_cm-1": 395, "symmetry": "E1u (⊥ c)", "relative_intensity": 6, "raman_active": false, "kinetic_energy": "O 50%, Al 46%"}, {"frequency_cm-1": 409, "symmetry": "E2u", "relative_intensity": null, "raman_active": false, "kinetic_energy": "Al 62%, O 33%"}, {"frequency_cm-1": 428, "symmetry": "A1g", "relative_intensity": null, "raman_active": true, "kinetic_energy": "O 84%"}, {"frequency_cm-1": 432, "symmetry": "E1g", "relative_intensity": null, "raman_active": true, "kinetic_energy": "O 89%", "motion": "stretches Al–O"}, {"frequency_cm-1": 432, "symmetry": "B2u", "relative_intensity": null, "raman_active": false, "kinetic_energy": "O 60%, Al 40%"}, {"frequency_cm-1": 433, "symmetry": "E2u", "relative_intensity": null, "raman_active": false, "kinetic_energy": "O 93%"}, {"frequency_cm-1": 434, "symmetry": "B1g", "relative_intensity": null, "raman_active": false, "kinetic_energy": "O 88%"}, {"frequency_cm-1": 444, "symmetry": "E1u (⊥ c)", "relative_intensity": 53, "raman_active": false, "kinetic_energy": "Al 52%, O 44%"}, {"frequency_cm-1": 446, "symmetry": "A2u (∥ c)", "relative_intensity": 79, "raman_active": false, "kinetic_energy": "O 57%, Al 41%"}, {"frequency_cm-1": 448, "symmetry": "E1g", "relative_intensity": null, "raman_active": true, "kinetic_energy": "O 66%, Al 32%"}, {"frequency_cm-1": 449, "symmetry": "A2u (∥ c)", "relative_intensity": 16, "raman_active": false, "kinetic_energy": "O 81%, Al 17%"}, {"frequency_cm-1": 459, "symmetry": "B2u", "relative_intensity": null, "raman_active": false, "kinetic_energy": "O 73%, Al 22%"}, {"frequency_cm-1": 471, "symmetry": "E2g", "relative_intensity": null, "raman_active": true, "kinetic_energy": "O 59%, Al 37%", "motion": "stretches Al–O"}, {"frequency_cm-1": 484, "symmetry": "A2u (∥ c)", "relative_intensity": 31, "raman_active": false, "kinetic_energy": "O 50%, Al 48%"}, {"frequency_cm-1": 508, "symmetry": "E2g", "relative_intensity": null, "raman_active": true, "kinetic_energy": "O 79%, Al 20%", "motion": "stretches Al–O"}, {"frequency_cm-1": 510, "symmetry": "E1g", "relative_intensity": null, "raman_active": true, "kinetic_energy": "O 83%, Al 17%", "motion": "stretches Al–O"}, {"frequency_cm-1": 510, "symmetry": "E2u", "relative_intensity": null, "raman_active": false, "kinetic_energy": "O 76%, Al 24%", "motion": "stretches Al–O"}, {"frequency_cm-1": 516, "symmetry": "E1u (⊥ c)", "relative_intensity": 2, "raman_active": false, "kinetic_energy": "O 67%, Al 30%", "motion": "stretches Al–O"}, {"frequency_cm-1": 519, "symmetry": "A1g", "relative_intensity": null, "raman_active": true, "kinetic_energy": "O 64%, Al 35%"}, {"frequency_cm-1": 526, "symmetry": "B1g", "relative_intensity": null, "raman_active": false, "kinetic_energy": "O 79%, Al 16%"}, {"frequency_cm-1": 533, "symmetry": "E1u (⊥ c)", "relative_intensity": 1, "raman_active": false, "kinetic_energy": "O 63%, Al 35%"}, {"frequency_cm-1": 535, "symmetry": "E2u", "relative_intensity": null, "raman_active": false, "kinetic_energy": "O 60%, Al 38%"}, {"frequency_cm-1": 537, "symmetry": "B2u", "relative_intensity": null, "raman_active": false, "kinetic_energy": "Al 69%, O 31%"}, {"frequency_cm-1": 538, "symmetry": "A1g", "relative_intensity": null, "raman_active": true, "kinetic_energy": "Al 63%, O 34%", "motion": "stretches Al–O"}, {"frequency_cm-1": 554, "symmetry": "B2u", "relative_intensity": null, "raman_active": false, "kinetic_energy": "O 65%, Al 34%", "motion": "stretches Al–O"}, {"frequency_cm-1": 562, "symmetry": "A2u (∥ c)", "relative_intensity": 9, "raman_active": false, "kinetic_energy": "O 83%, Al 15%", "motion": "stretches Al–O"}, {"frequency_cm-1": 563, "symmetry": "E2u", "relative_intensity": null, "raman_active": false, "kinetic_energy": "O 55%, Al 40%"}, {"frequency_cm-1": 563, "symmetry": "E1g", "relative_intensity": null, "raman_active": true, "kinetic_energy": "O 51%, Al 41%"}, {"frequency_cm-1": 565, "symmetry": "E1u (⊥ c)", "relative_intensity": 79, "raman_active": false, "kinetic_energy": "O 50%, Al 45%"}, {"frequency_cm-1": 567, "symmetry": "E2g", "relative_intensity": null, "raman_active": true, "kinetic_energy": "O 48%, Al 45%"}, {"frequency_cm-1": 589, "symmetry": "E1g", "relative_intensity": null, "raman_active": true, "kinetic_energy": "O 69%, Al 31%", "motion": "stretches Al–O"}, {"frequency_cm-1": 590, "symmetry": "E2g", "relative_intensity": null, "raman_active": true, "kinetic_energy": "O 68%, Al 31%", "motion": "stretches Al–O"}, {"frequency_cm-1": 593, "symmetry": "E2u", "relative_intensity": null, "raman_active": false, "kinetic_energy": "O 69%, Al 31%", "motion": "stretches Al–O"}, {"frequency_cm-1": 594, "symmetry": "E1u (⊥ c)", "relative_intensity": 100, "raman_active": false, "kinetic_energy": "O 69%, Al 30%", "motion": "stretches Al–O"}, {"frequency_cm-1": 611, "symmetry": "B2g", "relative_intensity": null, "raman_active": false, "kinetic_energy": "O 77%, Al 23%", "motion": "stretches Al–O"}, {"frequency_cm-1": 611, "symmetry": "A1u", "relative_intensity": null, "raman_active": false, "kinetic_energy": "O 77%, Al 23%", "motion": "stretches Al–O"}, {"frequency_cm-1": 611, "symmetry": "A2g", "relative_intensity": null, "raman_active": false, "kinetic_energy": "O 77%, Al 23%", "motion": "stretches Al–O"}, {"frequency_cm-1": 612, "symmetry": "B1u", "relative_intensity": null, "raman_active": false, "kinetic_energy": "O 77%, Al 23%", "motion": "stretches Al–O"}, {"frequency_cm-1": 617, "symmetry": "B1g", "relative_intensity": null, "raman_active": false, "kinetic_energy": "O 91%"}, {"frequency_cm-1": 625, "symmetry": "A1g", "relative_intensity": null, "raman_active": true, "kinetic_energy": "O 90%"}, {"frequency_cm-1": 641, "symmetry": "B1g", "relative_intensity": null, "raman_active": false, "kinetic_energy": "O 65%, Al 32%", "motion": "stretches Al–O"}, {"frequency_cm-1": 651, "symmetry": "E1g", "relative_intensity": null, "raman_active": true, "kinetic_energy": "O 95%"}, {"frequency_cm-1": 651, "symmetry": "E2g", "relative_intensity": null, "raman_active": true, "kinetic_energy": "O 93%", "motion": "stretches Al–O and Ga–O"}, {"frequency_cm-1": 651, "symmetry": "A1g", "relative_intensity": null, "raman_active": true, "kinetic_energy": "Al 77%, O 23%", "motion": "stretches Al–O"}, {"frequency_cm-1": 657, "symmetry": "B2u", "relative_intensity": null, "raman_active": false, "kinetic_energy": "Al 59%, O 40%", "motion": "stretches Al–O"}, {"frequency_cm-1": 658, "symmetry": "E2g", "relative_intensity": null, "raman_active": true, "kinetic_energy": "O 77%, Al 17%", "motion": "stretches Al–O"}, {"frequency_cm-1": 659, "symmetry": "E1u (⊥ c)", "relative_intensity": 2, "raman_active": false, "kinetic_energy": "O 81%", "motion": "stretches Al–O"}, {"frequency_cm-1": 660, "symmetry": "B1g", "relative_intensity": null, "raman_active": false, "kinetic_energy": "Al 73%, O 26%", "motion": "stretches Al–O"}, {"frequency_cm-1": 661, "symmetry": "A2u (∥ c)", "relative_intensity": 2, "raman_active": false, "kinetic_energy": "Al 55%, O 44%", "motion": "stretches Al–O"}, {"frequency_cm-1": 666, "symmetry": "E2u", "relative_intensity": null, "raman_active": false, "kinetic_energy": "O 89%", "motion": "stretches Al–O"}, {"frequency_cm-1": 668, "symmetry": "E1u (⊥ c)", "relative_intensity": 27, "raman_active": false, "kinetic_energy": "O 83%", "motion": "stretches Al–O and Ga–O"}, {"frequency_cm-1": 669, "symmetry": "E1g", "relative_intensity": null, "raman_active": true, "kinetic_energy": "O 78%, Al 22%", "motion": "stretches Al–O"}, {"frequency_cm-1": 672, "symmetry": "E2u", "relative_intensity": null, "raman_active": false, "kinetic_energy": "O 77%, Al 22%", "motion": "stretches Al–O"}, {"frequency_cm-1": 681, "symmetry": "A2u (∥ c)", "relative_intensity": 2, "raman_active": false, "kinetic_energy": "Al 70%, O 29%"}, {"frequency_cm-1": 685, "symmetry": "B2u", "relative_intensity": null, "raman_active": false, "kinetic_energy": "Al 64%, O 36%"}, {"frequency_cm-1": 691, "symmetry": "E1u (⊥ c)", "relative_intensity": 53, "raman_active": false, "kinetic_energy": "O 90%", "motion": "stretches Al–O and Ga–O"}, {"frequency_cm-1": 691, "symmetry": "E2g", "relative_intensity": null, "raman_active": true, "kinetic_energy": "O 89%", "motion": "stretches Al–O and Ga–O"}, {"frequency_cm-1": 715, "symmetry": "E2g", "relative_intensity": null, "raman_active": true, "kinetic_energy": "O 87%", "motion": "stretches Al–O"}, {"frequency_cm-1": 715, "symmetry": "E1g", "relative_intensity": null, "raman_active": true, "kinetic_energy": "O 91%", "motion": "stretches Al–O"}, {"frequency_cm-1": 717, "symmetry": "A2u (∥ c)", "relative_intensity": 29, "raman_active": false, "kinetic_energy": "O 65%, Al 31%", "motion": "stretches Al–O"}, {"frequency_cm-1": 718, "symmetry": "E2u", "relative_intensity": null, "raman_active": false, "kinetic_energy": "O 85%", "motion": "stretches Al–O"}, {"frequency_cm-1": 719, "symmetry": "E1u (⊥ c)", "relative_intensity": 9, "raman_active": false, "kinetic_energy": "O 82%, Al 16%", "motion": "stretches Al–O"}, {"frequency_cm-1": 749, "symmetry": "B1g", "relative_intensity": null, "raman_active": false, "kinetic_energy": "O 87%", "motion": "stretches Al–O"}, {"frequency_cm-1": 749, "symmetry": "A1g", "relative_intensity": null, "raman_active": true, "kinetic_energy": "O 86%", "motion": "stretches Al–O"}, {"frequency_cm-1": 788, "symmetry": "B2u", "relative_intensity": null, "raman_active": false, "kinetic_energy": "O 92%", "motion": "stretches Ga–O and Al–O"}, {"frequency_cm-1": 792, "symmetry": "A2u (∥ c)", "relative_intensity": 0, "raman_active": false, "kinetic_energy": "O 97%", "motion": "stretches Ga–O and Al–O"}, {"frequency_cm-1": 797, "symmetry": "B2u", "relative_intensity": null, "raman_active": false, "kinetic_energy": "O 85%", "motion": "stretches Al–O"}, {"frequency_cm-1": 802, "symmetry": "A1g", "relative_intensity": null, "raman_active": true, "kinetic_energy": "O 96%", "motion": "stretches Ga–O and Al–O"}, {"frequency_cm-1": 802, "symmetry": "A2u (∥ c)", "relative_intensity": 2, "raman_active": false, "kinetic_energy": "O 86%", "motion": "stretches Al–O"}, {"frequency_cm-1": 803, "symmetry": "B1g", "relative_intensity": null, "raman_active": false, "kinetic_energy": "O 96%", "motion": "stretches Ga–O and Al–O"}, {"frequency_cm-1": 834, "symmetry": "A1g", "relative_intensity": null, "raman_active": true, "kinetic_energy": "O 95%", "motion": "stretches Al–O and Ga–O"}, {"frequency_cm-1": 835, "symmetry": "B2u", "relative_intensity": null, "raman_active": false, "kinetic_energy": "O 96%", "motion": "stretches Al–O and Ga–O"}, {"frequency_cm-1": 846, "symmetry": "B1g", "relative_intensity": null, "raman_active": false, "kinetic_energy": "O 67%, Al 32%", "motion": "stretches Al–O"}, {"frequency_cm-1": 851, "symmetry": "A1g", "relative_intensity": null, "raman_active": true, "kinetic_energy": "O 69%, Al 30%", "motion": "stretches Al–O"}, {"frequency_cm-1": 854, "symmetry": "B2u", "relative_intensity": null, "raman_active": false, "kinetic_energy": "O 65%, Al 34%", "motion": "stretches Al–O"}]}, "structure": {"cell": {"a": 5.617, "c": 22.149}, "sites": [["Sr", "2c", "1/3", "2/3", 0.25], ["Ga", "2b", 0, 0, 0.25], ["Ga", "4f", "1/3", "2/3", 0.528], ["Al", "2a", 0, 0, 0], ["Al", "4f", "1/3", "2/3", 0.6901], ["Al", "12k", 0.1682, 0.3364, 0.1093], ["O", "4e", 0, 0, 0.1485], ["O", "4f", "1/3", "2/3", 0.0571], ["O", "6h", 0.8137, 0.6274, 0.25], ["O", "12k", 0.1509, 0.3018, 0.5527], ["O", "12k", 0.4978, 0.9956, 0.1483]], "relaxed_in": "r²SCAN", "starting_structure": "a guess, made by putting other elements into another crystal's structure, and relaxing or resizing it with learned potentials"}, "ground_state": {"method": "r²SCAN", "program": "dft", "energy_above_hull_meV_per_atom": 0, "magnetic_order": "none"}, "notes_on_the_results": {"notes": ["The Born charges, as means over directions and each element's atoms, are 2.60 for Sr, 2.93 for Ga, 2.98 for Al and −2.01 for O. A line's dipole needn't follow from the mean Born charges, since their principal values run from −2.64 to −1.69 for O.", "The polar mode at 18 cm⁻¹ is so soft that a small error in the forces would move it far.", "The lowest vibration at Γ, at 18 cm⁻¹, is too near zero to tell whether the crystal would distort.", "The remaining notes are on the crystal's structure and ground state.", "The crystal's relaxation began in space group P6_3mc with 64 atoms in the primitive cell, and ended within 0.03 Å of the higher symmetry of space group P6_3/mmc."]}, "run_times": {"this_property": ["r²SCAN DFPT Γ-point phonons, permittivity and Born charges with their ground state (64 atoms, 16 k-points, further k-points of its own for the field's response): 1.9 min on 16 vCPUs (AMD EPYC)."]}}